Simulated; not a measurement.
{"series": "Ta clusters on α-cristobalite SiO₂(101) with 2.4 OSiMe₃ and 2.4 OH per nm²", "what_changes": "the number of atoms", "about": "These values are gathered from the members' own records, and the series may have further members that aren't given here. A pair of members is compared in the methods that have both. The methods disagree on it if two put it in opposite orders, each by more than any stated margin, and it's otherwise too close to tell if one is within that margin. Signs are counted likewise. A percentage is null where the mean size is within the margin. Agreement between methods doesn't show that they're right.", "quantities": [{"quantity": "heaped less flat, for the whole cluster (positive if flat is lower), in eV", "methods_and_checks": ["Slab DFT in our DFT code, on the lowest flat and heaped clusters that a search with learned potentials and DFT found. Each semilocal method relaxed those, and any hybrid's or VASP's values are single points. A positive binding is a gain. One that breaks or much stretches a bond of the slab counts as reacted, and is used only where no other was found, or where most clusters react. A cluster is heaped if an atom sits on top of others, or stands over 1.2 Å above one and clearly further from the slab, so an upright one counts. Any other is called flat, and can be tilted, puckered or even three-dimensional. Either may be a saddle. This method missed our own marks against measurements. In r²SCAN+rVV10, dimers' binding on metals had a median error of 47% (0.09 eV; always guessing the measured median gives 34%), too strong in 6 of 14, with the right sign in 10 of 11 changes over 0.1 eV. Lone atoms' binding, nearly all on metals, had a median error of 26% (0.53 eV; always guessing the measured median gives 15%), too strong in 21 of 26, with the right sign in 48 of 62 changes over 0.1 eV. Whether the flat cluster of six is the lower gave the observed wetting in 50 of 59 pairs, and wrongly said 'wets' in 9 and 'does not wet' in 0, while guessing that metals alone are wetted gets 50. No nitride, silica or passivated face was among these. The search can miss a form's lowest cluster, and the slab, its mesh or a sheet's cell can be too small. A search of twice the effort from another seed, on 25 random pairs whose surface mostly stays intact, ended over 0.1 eV lower for 8 of 129 structures and as much higher for 1 (by at most 1.2 eV, or 11% of that one's binding against free atoms). It found 6 forms that the first hadn't, and missed 3. With a denser mesh (and a metal one layer thicker) or a wider sheet, the binding per atom of 12 clusters of four against free atoms moved by at most 0.09 eV (2%). Heaped less flat moved by at most 0.11 eV (10% of its mean size), but for one case whose new search missed the lowest heap, by 2.0 eV."], "members": [{"member": "2 atoms", "note": "Its flat form's atoms differ in height by 1.0 Å, so that form isn't a level layer. A reacted structure lies 3.6 eV lower in r²SCAN+rVV10. Its own record lists doubts.", "r²SCAN+rVV10": 0.89, "rev-vdW-DF2": 0.58, "HSE06+D3(BJ)": 0.77}, {"member": "3 atoms", "note": "Its flat form's atoms differ in height by 1.6 Å, so that form isn't a level layer. A reacted structure lies 4.6 eV lower in r²SCAN+rVV10. Its own record lists doubts.", "r²SCAN+rVV10": -0.31, "rev-vdW-DF2": -0.27}], "agreement": {"margin": 0.05, "all methods": {"on_each_member's_sign": {"agree": 2, "disagree": 0}, "on_each_pair's_order": {"agree": 1, "disagree": 0}}, "rev-vdW-DF2 against r²SCAN+rVV10": {"on_each_member's_sign": {"agree": 2, "disagree": 0}, "on_each_pair's_order": {"agree": 1, "disagree": 0}, "mean_difference": -0.135, "mean_absolute_difference_as_percent_of_the_mean_size": 29.2, "mean_absolute_difference_in_changes_between_members_as_percent_of_their_mean_size": 29.2}}}, {"quantity": "binding of the last atom, against a lone adatom, in eV", "methods_and_checks": ["Slab DFT in our DFT code, on the lowest flat and heaped clusters that a search with learned potentials and DFT found. Each semilocal method relaxed those, and any hybrid's or VASP's values are single points. A positive binding is a gain. One that breaks or much stretches a bond of the slab counts as reacted, and is used only where no other was found, or where most clusters react. A cluster is heaped if an atom sits on top of others, or stands over 1.2 Å above one and clearly further from the slab, so an upright one counts. Any other is called flat, and can be tilted, puckered or even three-dimensional. Either may be a saddle. This method missed our own marks against measurements. In r²SCAN+rVV10, dimers' binding on metals had a median error of 47% (0.09 eV; always guessing the measured median gives 34%), too strong in 6 of 14, with the right sign in 10 of 11 changes over 0.1 eV. Lone atoms' binding, nearly all on metals, had a median error of 26% (0.53 eV; always guessing the measured median gives 15%), too strong in 21 of 26, with the right sign in 48 of 62 changes over 0.1 eV. Whether the flat cluster of six is the lower gave the observed wetting in 50 of 59 pairs, and wrongly said 'wets' in 9 and 'does not wet' in 0, while guessing that metals alone are wetted gets 50. No nitride, silica or passivated face was among these. The search can miss a form's lowest cluster, and the slab, its mesh or a sheet's cell can be too small. A search of twice the effort from another seed, on 25 random pairs whose surface mostly stays intact, ended over 0.1 eV lower for 8 of 129 structures and as much higher for 1 (by at most 1.2 eV, or 11% of that one's binding against free atoms). It found 6 forms that the first hadn't, and missed 3. With a denser mesh (and a metal one layer thicker) or a wider sheet, the binding per atom of 12 clusters of four against free atoms moved by at most 0.09 eV (2%). Heaped less flat moved by at most 0.11 eV (10% of its mean size), but for one case whose new search missed the lowest heap, by 2.0 eV."], "members": [{"member": "2 atoms", "note": "Its flat form's atoms differ in height by 1.0 Å, so that form isn't a level layer. A reacted structure lies 3.6 eV lower in r²SCAN+rVV10. Its own record lists doubts.", "r²SCAN+rVV10": 4.62, "rev-vdW-DF2": 5.0, "HSE06+D3(BJ)": 4.17}, {"member": "3 atoms", "note": "Its flat form's atoms differ in height by 1.6 Å, so that form isn't a level layer. A reacted structure lies 4.6 eV lower in r²SCAN+rVV10. Its own record lists doubts.", "r²SCAN+rVV10": 4.73, "rev-vdW-DF2": 5.24}, {"member": "4 atoms", "note": "In r²SCAN+rVV10 the lone adatom has sunk into the surface, while 2 of the 4 atoms of the cluster that the energies use lie over 1.5 Å higher. So its bindings against lone adatoms include the cost of bringing those up, and don't say how atoms bind when they meet on top of the surface. Its flat form's atoms differ in height by 1.0 Å, so that form isn't a level layer. A reacted structure lies 5.2 eV lower in r²SCAN+rVV10. Its own record lists doubts.", "r²SCAN+rVV10": 5.17, "rev-vdW-DF2": 5.84}, {"member": "5 atoms", "note": "Its flat form's atoms differ in height by 1.5 Å, so that form isn't a level layer. A reacted structure lies 6.1 eV lower in r²SCAN+rVV10. Its own record lists doubts.", "r²SCAN+rVV10": 5.9, "PBEsol": 6.46, "rev-vdW-DF2": 6.19}, {"member": "6 atoms", "note": "A reacted structure lies 5.9 eV lower in r²SCAN+rVV10. Its own record lists doubts.", "r²SCAN+rVV10": 5.31, "PBEsol": 6.03, "rev-vdW-DF2": 5.25}], "agreement": {"margin": 0.05, "all methods": {"on_each_member's_sign": {"agree": 5, "disagree": 0}, "on_each_pair's_order": {"agree": 8, "disagree": 1, "too_close_to_tell": 1}}, "rev-vdW-DF2 against r²SCAN+rVV10": {"on_each_member's_sign": {"agree": 5, "disagree": 0}, "on_each_pair's_order": {"agree": 8, "disagree": 1, "too_close_to_tell": 1}, "mean_difference": 0.358, "mean_absolute_difference_as_percent_of_the_mean_size": 7.4, "mean_absolute_difference_in_changes_between_members_as_percent_of_their_mean_size": 53.5}, "PBEsol against r²SCAN+rVV10": {"on_each_member's_sign": {"agree": 2, "disagree": 0}, "on_each_pair's_order": {"agree": 1, "disagree": 0}, "mean_difference": 0.64, "mean_absolute_difference_as_percent_of_the_mean_size": 11.4, "mean_absolute_difference_in_changes_between_members_as_percent_of_their_mean_size": 27.1}}}, {"quantity": "energy per atom over the bulk metal, in eV", "methods_and_checks": ["Slab DFT in our DFT code, on the lowest flat and heaped clusters that a search with learned potentials and DFT found. Each semilocal method relaxed those, and any hybrid's or VASP's values are single points. A positive binding is a gain. One that breaks or much stretches a bond of the slab counts as reacted, and is used only where no other was found, or where most clusters react. A cluster is heaped if an atom sits on top of others, or stands over 1.2 Å above one and clearly further from the slab, so an upright one counts. Any other is called flat, and can be tilted, puckered or even three-dimensional. Either may be a saddle. This method missed our own marks against measurements. In r²SCAN+rVV10, dimers' binding on metals had a median error of 47% (0.09 eV; always guessing the measured median gives 34%), too strong in 6 of 14, with the right sign in 10 of 11 changes over 0.1 eV. Lone atoms' binding, nearly all on metals, had a median error of 26% (0.53 eV; always guessing the measured median gives 15%), too strong in 21 of 26, with the right sign in 48 of 62 changes over 0.1 eV. Whether the flat cluster of six is the lower gave the observed wetting in 50 of 59 pairs, and wrongly said 'wets' in 9 and 'does not wet' in 0, while guessing that metals alone are wetted gets 50. No nitride, silica or passivated face was among these. The search can miss a form's lowest cluster, and the slab, its mesh or a sheet's cell can be too small. A search of twice the effort from another seed, on 25 random pairs whose surface mostly stays intact, ended over 0.1 eV lower for 8 of 129 structures and as much higher for 1 (by at most 1.2 eV, or 11% of that one's binding against free atoms). It found 6 forms that the first hadn't, and missed 3. With a denser mesh (and a metal one layer thicker) or a wider sheet, the binding per atom of 12 clusters of four against free atoms moved by at most 0.09 eV (2%). Heaped less flat moved by at most 0.11 eV (10% of its mean size), but for one case whose new search missed the lowest heap, by 2.0 eV."], "members": [{"member": "2 atoms", "note": "Its flat form's atoms differ in height by 1.0 Å, so that form isn't a level layer. A reacted structure lies 3.6 eV lower in r²SCAN+rVV10. Its own record lists doubts.", "r²SCAN+rVV10": 5.16, "rev-vdW-DF2": 5.09}, {"member": "3 atoms", "note": "Its flat form's atoms differ in height by 1.6 Å, so that form isn't a level layer. A reacted structure lies 4.6 eV lower in r²SCAN+rVV10. Its own record lists doubts.", "r²SCAN+rVV10": 4.35, "rev-vdW-DF2": 4.18}, {"member": "4 atoms", "note": "Its flat form's atoms differ in height by 1.0 Å, so that form isn't a level layer. A reacted structure lies 5.2 eV lower in r²SCAN+rVV10. Its own record lists doubts.", "r²SCAN+rVV10": 3.84, "PBEsol": 3.74, "rev-vdW-DF2": 3.57}, {"member": "5 atoms", "note": "Its flat form's atoms differ in height by 1.5 Å, so that form isn't a level layer. A reacted structure lies 6.1 eV lower in r²SCAN+rVV10. Its own record lists doubts.", "r²SCAN+rVV10": 3.38, "PBEsol": 3.32, "rev-vdW-DF2": 3.14}, {"member": "6 atoms", "note": "A reacted structure lies 5.9 eV lower in r²SCAN+rVV10. Its own record lists doubts.", "r²SCAN+rVV10": 3.18, "PBEsol": 3.11, "rev-vdW-DF2": 3.0}], "agreement": {"margin": 0.04, "all methods": {"on_each_member's_sign": {"agree": 5, "disagree": 0}, "on_each_pair's_order": {"agree": 10, "disagree": 0}}, "rev-vdW-DF2 against r²SCAN+rVV10": {"on_each_member's_sign": {"agree": 5, "disagree": 0}, "on_each_pair's_order": {"agree": 10, "disagree": 0}, "mean_difference": -0.186, "mean_absolute_difference_as_percent_of_the_mean_size": 4.7, "mean_absolute_difference_in_changes_between_members_as_percent_of_their_mean_size": 9.5}, "PBEsol against r²SCAN+rVV10": {"on_each_member's_sign": {"agree": 3, "disagree": 0}, "on_each_pair's_order": {"agree": 3, "disagree": 0}, "mean_difference": -0.0767, "mean_absolute_difference_as_percent_of_the_mean_size": 2.2, "mean_absolute_difference_in_changes_between_members_as_percent_of_their_mean_size": 6.1}}}]}